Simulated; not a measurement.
{"formula": "Fr5USe5", "space_group": "C2/m", "property": "orbital make-up of the electronic states", "method": {"name": "r²SCAN+rVV10, with Löwdin's projections of the states", "program": "our DFT code", "known_error": "In our tests on 61 crystals, our DFT code and VASP agreed within 0.05 eV on a centre and 1 point on a share nine times in ten, but another choice of orbitals often changes a share by 10 to 60% of itself, and typically moves a centre by 0.1 eV, or by 0.3 for an early metal's d and 0.7 for a metal's p."}, "notes": ["Our DFT code projects the states on free atoms' orbitals, made orthogonal by Löwdin's method, and our own script averages over energy, so counts and shares are approximate.", "A shell's centre is the mean energy of the middle 80% of its filled states, over all its element's atoms, and its marks are the means around their 10% and 90% points. Its count includes its share of the bonds, so a formally empty shell has one too.", "Energies are from the valence-band top, and states are counted down to −12 eV, or −17 for U 6d and Se 4p. A shell may have gaps between its marks, so its centre is a mean and needn't be a level. Weight in a distant band can pull a mark far out, and the centre too.", "In reality the 5f states of U are much changed by spin–orbit coupling and by correlation, which are left out, so their figures are only a rough guide.", "The shares of the highest filled and the lowest empty state are means over any states that are degenerate with them. Those within 0.3 eV can differ, since a flatter band nearby can outweigh that state.", "The rest of the states lies in shells that aren't named, such as most elements' outer s, or in no orbital, as between the atoms. Most metals' empty p shells aren't projected on, so their neighbours' counts and shares take in part of that weight.", "The d shell of U is wide enough to take in part of the neighbours' states, so its weight in the filled states can be too high.", "These states are calculated without spin–orbit coupling, which would split Se 4p.", "The remaining notes are on the crystal's structure and ground state.", "Nearly all the compounds of Fr from which the hull is built are copies of like elements' compounds, so a missing competing phase is likelier than usual.", "A partly filled 5f shell has several states in r²SCAN, and a calculation can end in one that is up to 0.1 eV per atom above the lowest, with another gap and another ranking of the magnetic orders.", "The ground state's moments on uranium are the spins alone, without the orbital moments that spin–orbit coupling brings. The real moments on uranium, and their order, may be quite different, or they may vanish.", "r²SCAN puts the filled 5f levels of uranium too high and the empty ones too low, so the real gap may be much wider than r²SCAN's.", "With spin–orbit coupling a gap in r²SCAN+rVV10 is usually too narrow, so it needn't be nearer the real one than the gap without.", "r²SCAN+rVV10 can choose the wrong magnetic order, or give one to a crystal that really has none."], "caution": "The crystal's structure or ground state is in some doubt; see the notes after the results.", "values": {"filled_shells": {"U 6d": {"electrons_per_atom": 2.6, "centre_eV": null, "lower_mark_eV": null, "upper_mark_eV": -1.3}, "U 5f": {"electrons_per_atom": 2.8, "centre_eV": -0.64, "lower_mark_eV": -1.2, "upper_mark_eV": -0.2}, "Se 4p": {"electrons_per_atom": 4.9, "centre_eV": -1.22, "lower_mark_eV": -2.3, "upper_mark_eV": -0.3}}, "shares_within_0.3_eV_of_the_valence_band_top_percent": {"Se 4p": 64, "U 5f": 33, "the rest": 3}, "shares_within_0.3_eV_of_the_conduction_band_bottom_percent": {"U 5f": 73, "Se 4p": 19, "U 6d": 1, "the rest": 7}, "shares_of_the_highest_filled_state_percent": {"Se 4p": 95, "U 6d": 1, "the rest": 5}, "shares_of_the_lowest_empty_state_percent": {"U 5f": 79, "Se 4p": 12, "U 6d": 2, "the rest": 7}}, "structure": {"cell": {"a": 17.427, "b": 6.079, "c": 9.674, "beta": 117.18}, "sites": [["Fr", "2a", 0, 0, 0], ["Fr", "4i", 0.2841, 0, 0.2289], ["Fr", "4i", 0.3611, 0, 0.7197], ["U", "2c", 0, 0, 0.5], ["Se", "2d", 0, 0.5, 0.5], ["Se", "4i", 0.1371, 0, 0.433], ["Se", "4i", 0.1205, 0, 0.8052]], "relaxed_in": "r²SCAN+rVV10", "starting_structure": "a guess, made by putting other elements into another crystal's structure, with its cell estimated from like compounds, by learned potentials and a fit to DFT's volumes"}, "ground_state": {"method": "r²SCAN+rVV10", "program": "our DFT code", "energy_above_hull_meV_per_atom": 37, "magnetic_order": "antiferromagnetic"}, "notes_on_the_results": {"notes": ["Part of U 6d lies far down, among the s bands, which pull its lower mark down to −11.6 eV, and can pull its centre too, which comes out at −3.25 eV, so neither is given as a value.", "The remaining notes are on the crystal's structure and ground state.", "The crystal's relaxation moved far from the starting structure.", "The ground state's band edges weren't searched for again with spin–orbit coupling, so its gap with that may be too wide."]}, "run_times": {"this_property": ["Our DFT code, r²SCAN+rVV10 single point with density of states (22 atoms, 3×3×3 k-mesh, 294-point k-mesh for the density of states, spin-polarised): 22 min on 16 vCPUs (Intel Xeon)."]}}